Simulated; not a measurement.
{"formula": "UO(P2O7)", "space_group": "C2/m", "property": "effective masses", "method": {"name": "r²SCAN+rVV10 without spin–orbit coupling or phonons, as the bare bands' conductivity masses, averaged over each edge's carriers at 300 K", "program": "The DFT code and BoltzTraP2 26.3.1"}, "notes": ["The layers lie in the bc plane.", "A carrier's mass is the harmonic mean over directions.", "The distance to the next band is the least at one k-point, among the states within 0.1 eV of the edge.", "A density-of-states mass gives the effective density of states at 300 K, and can lie under the conductivity mass where a band isn't parabolic.", "Values are capped at 50 mₑ. A heavier mass is only rough, and the interpolation's noise can make it far too light.", "In reality an actinide's 5f bands are much changed by spin–orbit coupling and by correlation, which are left out, so the figures for any edge that is made of them are only a rough guide.", "Coordinates of k are in the reciprocal axes of the conventional cell.", "The remaining notes are on the crystal's structure and ground state.", "Where empty 5f levels set the gap, that in r²SCAN+rVV10 can be far narrower than a hybrid functional's, and we haven't tested it against measurement.", "With spin–orbit coupling a gap in r²SCAN+rVV10 is usually too narrow, so it needn't be nearer the real one than the gap without."], "caution": "Some of these results are doubtful; see the notes after them.", "values": {"electron_mass_mₑ": "over 50", "electron_masses_by_direction_mₑ": {"at 3° from c": "over 50", "along b": "over 50", "at 3° from the normal to the bc plane": "over 50"}, "electron_mass_within_layers_mₑ": "over 50", "electron_density_of_states_mass_mₑ": 37, "effective_density_of_conduction_states_at_300_K_per_cm3": 5.6e+21, "conduction_bottom_at": "zone-boundary point k = (1, 0, 0)", "distance_to_the_next_conduction_band_eV": 0.01, "hole_mass_mₑ": 20, "hole_masses_by_direction_mₑ": {"along b": 11, "along a": 17, "normal to the ab plane": "over 50"}, "hole_mass_within_layers_mₑ": 21, "hole_density_of_states_mass_mₑ": 17, "effective_density_of_valence_states_at_300_K_per_cm3": 1.8e+21, "valence_top_at": "zone-boundary point k = (1, 0, −0.5)", "distance_to_the_next_valence_band_eV": 0.1}, "structure": {"cell": {"a": 15.007, "b": 5.751, "c": 7.148, "beta": 102.56}, "sites": [["U", "4i", 0.1059, 0, 0.2846], ["P", "4i", 0.3386, 0, 0.9662], ["P", "4i", 0.3533, 0, 0.3912], ["O", "4i", -0.0154, 0, 0.23], ["O", "4i", 0.247, 0, 0.3573], ["O", "4i", 0.2385, 0, 0.9147], ["O", "4i", 0.3811, 0, 0.1944], ["O", "8j", 0.1131, 0.2874, 0.0995], ["O", "8j", 0.1101, 0.2805, 0.504]], "relaxed_in": "r²SCAN+rVV10", "starting_structure": "a guess, made by putting other elements into another crystal's structure, and relaxing or resizing it with learned potentials"}, "ground_state": {"method": "r²SCAN+rVV10", "program": "dft", "energy_above_hull_meV_per_atom": 9, "magnetic_order": "none"}, "notes_on_the_results": {"notes": ["Electrons, whose edge lies at the zone-boundary point k = (1, 0, 0): 130 mₑ at 3° from c, 970 along b and 1500 at 3° from the normal to the bc plane, with a harmonic mean of 310. Within the layers the mass runs from 130 mₑ along c to 970 along b, with a harmonic mean of 230. Their density-of-states mass, with all bands and valleys, is 36.9 mₑ. At the edge's own wavevector, the next band lies 0.04 eV higher. Among the states within 0.1 eV of the edge, that vertical distance falls to about 0.01 eV.", "The valence band comes within 0.02 eV of its top at the zone-boundary point k = (1, 0, 0) too.", "Holes, whose edge lies at the zone-boundary point k = (1, 0, −0.5): 10.9 mₑ along b, 16.8 along a and 1200 normal to the ab plane, with a harmonic mean of 19.7. Within the layers the mass runs from 10.9 mₑ along b to 270 along c, with a harmonic mean of 20.9, or 17.9 with the heavier counted as 50. Their band comes within 0.02 eV of that edge at the zone-boundary point k = (1, 0, 0), where the gap counts as direct. Their density-of-states mass, with all bands and valleys, is 17.3 mₑ. At the edge's own wavevector, the next band lies 0.47 eV lower. Among the states within 0.1 eV of the edge, that vertical distance falls to about 0.10 eV.", "The gap of these bands, 1.57 eV, is well under HSE06's with spin–orbit coupling, 2.87, so their edges may be other states than the real ones, or have other shapes."], "on_the_method": {"known_error": "We have no test on bands as narrow as its electrons' and holes', whose masses depend strongly on the functional, and whose real carriers often hop as small polarons."}}, "run_times": {"this_property": ["r²SCAN+rVV10 single point with band energies, 5 runs (22 atoms, 36 k-points): from 5 s (bands at 57 k-points) to 36 s (bands at 320 k-points) on 16 vCPUs, summing to 1.8 min.", "r²SCAN+rVV10 single point with band energies (22 atoms, 36 k-points, bands at 1 k-point): 32 s on 4 vCPUs (Intel Xeon).", "BoltzTraP2, band interpolation and Boltzmann transport (22 atoms, 10 bands, 259 irreducible k-points): 5 s on 4 vCPUs (Intel Xeon).", "Together these used 31 vCPU-minutes."]}}